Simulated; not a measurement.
{"material": "I4₁md TaAs(001) on P2₁2₁2₁ As₂O₅(100)", "family": "metals on semiconductors and insulators", "design": {"substrate": "As2O5", "film": "TaAs", "fit": 1}, "method": "One abrupt interface between two stoichiometric slabs in vacuum, at 0 K, with the film strained to the substrate. The bulk runs that line the slabs up are on that build too, but HSE06's edges are from an earlier one, and keep the places that they have there against the middle of r²SCAN+rVV10's gap. Indices are on the axes of each space group's standard setting. Each crystal was relaxed beforehand in r²SCAN+rVV10 in VASP. The learned potential PET-MAD ranked its faces and endings, and with D3 chose the arrangement, and but for magnetic metals and some other magnets set the film's thinning and inner displacements and each slab's far face, which DFT holds as they are. On earlier builds of our DFT code (PAW, 480 eV, dipole correction), r²SCAN+rVV10 first relaxed up to 6 Å on each side of the interface, and the same atoms of each slab alone, for up to three pairs of endings. The reported pair is the one that then had the highest work of separation less the cost of its two cuts, which is the potential's less what the bare slabs gain in DFT. The (001) of TaAs is cut with its metal outermost. Wherever its bare slab's outer plane isn't yet wholly of As, the method starts that slab again with its outer bilayer slid and turned over, so that each Ta lies over an atom of As in the next bilayer, and each As over one of Ta. The film is then joined to the substrate again. PET-MAD, with D3, tries 48 placings of the two relaxed slabs as rigid bodies, though not with the film mirrored, which would differ here, and r²SCAN+rVV10 relaxes the best. That cell ends 2.56 J/m² above the first, so the first is reported. In the reported joined cell, TaAs's outer plane is still wholly of Ta. The other bare slab is the search's own, and may not be its lowest. Band edges are those of the unstrained bulk crystals in HSE06, plus any spin–orbit shift, lined up by the atoms' potentials in each slab's middle, and followed to the interface along any field there. The spin–orbit shifts of As₂O₅ are from r²SCAN in VASP.", "check_against_measurements": {"summary": "The barriers were compared with published measurements on 249 pairs, whatever face was measured and with a pair's two barriers related by its measured gap, and were 0.45 eV off for electrons and 0.53 for holes (root mean square), with the largest misses on wide gaps. Their differences between two substrates under one metal beat predicting none, though for electrons only narrowly without the gaps of over 5 eV, but those between two metals on one substrate didn't: they were 0.44 eV off against 0.38, though 70% of those measured at 0.2 eV or more had the right sign. The works were compared with those of 62 pairs, mostly from liquid drops on ceramics or glass and then raised by 28% (the median by which the solid metals' calculated surface energies exceed their liquids' measured surface tensions), and were 0.76 J/m² too high on average, most of all on nitrides, SiC and diamond, and their differences were worse than predicting none (1.04 against 0.54 J/m²). The dipole is unchecked. Where two metals' barriers were calculated to differ by 0.65 eV or more, the measured difference was typically a third of that, so a ranking of metals is the calculation's, and may not hold in real contacts. The 25 electron barriers that were calculated at 0.6 eV or less, with 1.5 eV or more for holes, were 0.5 eV too low on average. About a fifth of the library was added after this comparison: most of its magnets, ordered alloys and semimetals, every crystal of over 24 atoms, and those with Pr, Nd or a noble gas. Eleven electron barriers with those metals, seven of them Cr's, were then 0.77 eV off, or 0.43 without Cr on BN, which was 2.2 eV too low. Three more were stopped unfinished.", "properties": {"electron barrier": {"bar": "missed, with an error in a change of substrate of 0.63 eV, against a bar of 0.40 and 1.31 for predicting no change", "least_change_taken_as_resolved": "0.65 eV"}, "hole barrier": {"bar": "missed, with an error in a change of substrate of 0.80 eV, against a bar of 0.40 and 1.71 for predicting no change", "least_change_taken_as_resolved": "0.8 eV"}}, "failed": {"a barrier's change between two metals on one substrate": "an error of 0.44 eV, against a bar of 0.40 and 0.38 for predicting no change", "work of separation": "an error in a change of 1.04 J/m², against a bar of 0.45 and 0.54 for predicting no change"}}, "known_limit": "Against measurements of liquid metals on crystals with a gap, this method's works of separation did worse than predicting no change. They are those of ideal, clean faces, and can be many times the measured ones, above all on diamond, SiC and nitrides.", "warnings": ["Only those faces of As₂O₅ that have small cells were tried, so it may have one of lower energy.", "Nothing tests how far the two crystals would react in time, or whether this interface could be grown. Other faces, endings or oxygen contents can give very different values."], "caution": "Some of these results are doubtful; see the notes after them.", "substrate": {"formula": "As2O5", "space_group": "P2_12_12_1", "lattice_lengths_A": [4.635, 8.477, 8.655], "face": "(100)", "cells_in_the_ending": 1, "outer_planes_before_relaxing": "AsO, O₂ at 0.9 Å, AsO₂ at 1.3 Å, AsO₂ at 2.2 Å (the cut goes through a plane of As₂O₃, and leaves it partly filled, with AsO)", "on_the_relaxed_bare_face": "each element's outermost atom lies at a depth of 0.0 Å for O and 0.2 Å for As", "hse06_gap_eV": 3.79, "r2scan_rvv10_gap_without_spin_orbit_coupling_eV": 2.52, "spin_orbit_coupling_included": true, "bare_ionisation_energy_eV": 8.93, "bare_electron_affinity_eV": 5.14}, "film": {"formula": "TaAs", "space_group": "I4_1md", "lattice_lengths_A": [3.437, 3.437, 11.67], "face": "(001)", "cells_in_the_ending": 1, "outer_planes_before_relaxing": "Ta, As at 1.0 Å, Ta at 2.9 Å", "on_the_relaxed_bare_face": "each element's outermost atom lies at a depth of 0.0 Å for As and 1.1 Å for Ta", "note": "The lattice lengths are the unstrained crystal's, and the bare levels the strained film's.", "bare_work_function_eV": 4.29}, "fit": "13 cells of TaAs(001) on 2 of As₂O₅(100), in 146.7 Å² and 328 atoms; the film is strained by −1.2% and −3.3% in the plane and +2.2% along its normal", "values": {"electron_barrier_eV": 0.13, "hole_barrier_eV": 3.66, "work_of_separation_J_per_m2": 2.77, "shortest_distance_across_A": 1.91, "interface_dipole_eV": -0.98}, "standard_errors": {"electron_barrier_eV": 0.2, "hole_barrier_eV": 0.2, "interface_dipole_eV": 0.2}, "definitions": {"electron_barrier_eV": "The substrate's conduction edge less the Fermi level.", "hole_barrier_eV": "The Fermi level less the substrate's valence edge.", "work_of_separation_J_per_m2": "The energy to part the interface into two relaxed slabs, with the film still strained.", "shortest_distance_across_A": "The shortest distance between an atom of the substrate and one of the film.", "interface_dipole_eV": "How far joining raises the film's levels against the substrate's, from where a common vacuum level puts them.", "standard_errors": "Rough allowances for tied endings, a field in a slab, charge in r²SCAN's bands or a semimetal's gap on the k-mesh. They aren't statistical, and leave out the method's own error."}, "search": ["the learned potential PET-MAD, with D3's dispersion, relaxed 48 placings of 3 pairs of endings, and has a work of separation of 4.44 J/m² for this one, against its own bare slabs", "As₂O₅ ends, before relaxing and in one cell of its face, in AsO, O₂ at 0.9 Å, AsO₂ at 1.3 Å, AsO₂ at 2.2 Å (the cut goes through a plane of As₂O₃, and leaves it partly filled, with AsO)", "TaAs ends, before relaxing and in one cell of its face, in Ta, As at 1.0 Å, Ta at 2.9 Å"], "other_endings": ["ranked 0.17 J/m² behind, before the first pair was started again, was the pair with As₂O₅ ending in O, O₂ at 0.8 Å, As₂O at 1.2 Å, O at 1.4 Å (the cut goes through a plane of As₂O₃, and leaves it partly filled, with As₂O₂)", "ranked 0.80 J/m² behind, before the first pair was started again, was the pair with As₂O₅ ending in AsO, AsO₂ at 1.2 Å, O at 1.4 Å, O at 1.8 Å (the cut goes through a plane of As₂O₃, and leaves it partly filled, with AsO)", "only the first pair of endings was started again, so the others' values aren't given"], "bonding": "shortest distance across 1.91 Å (Ta–O, the film's atom first); contacts within 1.17 times their covalent radii and 0.7 Å of both atoms' shortest: Ta–O 17.0 per nm² at 1.91–2.43 Å, Ta–As 2.7 per nm² at 2.51–2.83 Å, As–As 0.7 per nm² at 2.71 Å", "structure": {"cell_A": [[8.477, 8.655, 0.0], [-8.477, 8.655, 0.0], [0.0, 0.0, 44.8]], "symbols": "As O O O As O O O O As As O O O O O O As As O O O O As As O O O O O O As As O O O O As As O O O O O O As As O O O O As As O O O O O O As As O O O O As As O O O O O O As As O O O O As As O O O O O O As As O O O O As As O O O O O O As As O O O O As O O O As As O O O As O O O O As As O O O O O O As As O O O O As As O O O O O O As As O O O O As As O O O O O O As As O O O O As As O O O O O O As As O O O O As As O O O O O O As As O O O O As As O O O O O O As As O O O O As As O O O O O O As As O O O O As O O O As As Ta As Ta As Ta As Ta As Ta As Ta As Ta As Ta As Ta As Ta As Ta As Ta As Ta As Ta As Ta As Ta As Ta As Ta As Ta As Ta As Ta As Ta As Ta As Ta As Ta As Ta As Ta As Ta As Ta As Ta As Ta As Ta As Ta As Ta As Ta As Ta As Ta As Ta As Ta As Ta As Ta As Ta As Ta As Ta As Ta As Ta As Ta As Ta As Ta As Ta As Ta As Ta", "substrate_atoms": 224, "positions_from_the_learned_potential_A": [[-5.64, 9.4, 7.19], [-1.04, 10.66, 6.99], [1.71, 2.0, 7.79], [-4.17, 10.05, 8.03], [0.01, 1.77, 8.18], [2.44, 8.08, 8.33], [0.0, 0.09, 8.69], [-3.54, 12.61, 9.18], [-2.1, 12.77, 9.15], [-3.87, 10.9, 9.47], [1.27, 7.92, 9.65], [5.04, 6.6, 9.28], [0.03, 2.79, 9.56], [-2.38, 10.42, 10.08], [2.28, 6.56, 10.27], [-0.16, 15.67, 10.25], [-5.19, 10.88, 10.52], [-1.37, 11.92, 10.64], [4.03, 6.77, 10.51], [-6.99, 9.12, 10.84], [4.09, 8.48, 10.91], [-0.09, 13.12, 11.27], [-2.67, 12.5, 11.73], [-0.27, 14.75, 11.69], [-5.5, 9.52, 11.81], [-0.86, 10.7, 11.85], [4.1, 5.81, 11.93], [-1.88, 15.09, 12.11], [1.95, 2.17, 12.61], [-4.04, 10.1, 12.71], [0.92, 6.42, 12.83], [-2.96, 13.82, 12.92], [0.32, 1.86, 13.02], [2.67, 8.29, 13.07], [0.04, 0.21, 13.27], [-4.2, 12.78, 13.76], [-1.56, 13.35, 13.97], [-3.96, 11.11, 14.06], [1.29, 7.8, 14.09], [5.16, 6.54, 14.14], [0.18, 2.88, 14.33], [-2.33, 10.83, 14.48], [2.33, 6.5, 14.87], [-0.18, 15.86, 15.02], [-5.16, 10.87, 15.21], [-1.29, 12.13, 15.26], [3.96, 6.78, 15.29], [-6.92, 9.02, 15.38], [4.2, 8.45, 15.59], [-0.04, 13.19, 16.08], [-2.68, 12.61, 16.28], [-0.28, 14.85, 16.37], [-5.53, 9.51, 16.4], [-0.92, 10.77, 16.46], [4.06, 5.78, 16.64], [-1.91, 15.13, 16.79], [1.91, 2.15, 17.19], [-4.06, 10.1, 17.34], [0.92, 6.44, 17.52], [-2.95, 13.84, 17.58], [0.28, 1.87, 17.61], [2.68, 8.29, 17.7], [0.04, 0.21, 17.91], [-4.2, 12.78, 18.39], [-1.56, 13.35, 18.6], [-3.96, 11.11, 18.69], [1.29, 7.8, 18.72], [5.16, 6.54, 18.78], [0.18, 2.88, 18.96], [-2.33, 10.83, 19.11], [2.33, 6.5, 19.51], [-0.18, 15.86, 19.66], [-5.16, 10.87, 19.84], [-1.29, 12.13, 19.9], [3.96, 6.78, 19.93], [-6.92, 9.02, 20.02], [4.2, 8.45, 20.23], [-0.08, 13.19, 20.67], [-2.73, 12.66, 20.93], [-0.46, 14.81, 20.91], [-5.53, 9.51, 21.0], [-0.93, 10.84, 21.13], [4.03, 5.82, 21.37], [-1.98, 15.21, 21.56], [1.93, 2.21, 21.75], [-4.1, 9.97, 22.2], [0.51, 6.46, 22.41], [-3.0, 13.81, 22.28], [0.32, 1.89, 22.21], [2.59, 8.21, 22.27], [0.01, 0.21, 22.23], [-4.13, 12.61, 23.23], [-1.51, 13.37, 23.14], [-3.81, 10.96, 23.53], [1.25, 7.8, 23.32], [5.08, 6.35, 23.85], [0.41, 2.53, 23.78], [-2.14, 10.79, 23.78], [2.24, 6.26, 23.9], [-0.57, 16.24, 24.03], [-4.5, 10.54, 25.07], [-1.04, 12.17, 24.39], [3.64, 6.41, 24.77], [0.03, 1.13, 25.88], [3.7, 7.76, 25.87], [-0.12, 14.0, 26.12], [-0.12, 10.8, 26.17], [-0.23, 15.64, 25.58], [3.44, 5.17, 25.93], [6.78, 7.34, 26.46], [-0.07, 6.01, 26.48], [-2.66, 12.42, 26.44], [2.83, 9.4, 7.19], [-1.04, 2.0, 6.99], [1.71, 10.65, 7.79], [4.3, 10.05, 8.03], [0.01, 10.42, 8.18], [-6.03, 8.08, 8.33], [0.0, 8.75, 8.69], [-3.54, 3.96, 9.18], [-2.1, 4.11, 9.15], [4.61, 10.9, 9.47], [-7.21, 7.92, 9.65], [-3.44, 6.6, 9.28], [0.03, 11.44, 9.56], [6.1, 10.42, 10.08], [-6.19, 6.56, 10.27], [-0.16, 7.01, 10.25], [3.29, 10.88, 10.52], [-1.37, 3.27, 10.64], [-4.45, 6.77, 10.51], [1.48, 9.12, 10.84], [-4.38, 8.48, 10.91], [-0.09, 4.47, 11.27], [-2.67, 3.84, 11.73], [-0.27, 6.1, 11.69], [2.97, 9.52, 11.81], [-0.86, 2.04, 11.85], [-4.37, 5.81, 11.93], [-1.88, 6.44, 12.11], [1.95, 10.82, 12.61], [4.44, 10.1, 12.71], [0.92, 15.07, 12.83], [-2.96, 5.17, 12.92], [0.32, 10.52, 13.02], [-5.8, 8.29, 13.07], [0.04, 8.86, 13.27], [4.28, 12.78, 13.76], [-1.56, 4.7, 13.97], [4.52, 11.11, 14.06], [-7.19, 7.8, 14.09], [-3.31, 6.54, 14.14], [0.18, 11.54, 14.33], [6.15, 10.83, 14.48], [-6.15, 6.5, 14.87], [-0.18, 7.21, 15.02], [3.31, 10.87, 15.21], [-1.29, 3.48, 15.26], [-4.52, 6.78, 15.29], [1.56, 9.02, 15.38], [-4.28, 8.45, 15.59], [-0.04, 4.53, 16.08], [-2.68, 3.96, 16.28], [-0.28, 6.2, 16.37], [2.95, 9.51, 16.4], [-0.92, 2.11, 16.46], [-4.42, 5.78, 16.64], [-1.91, 6.48, 16.79], [1.91, 10.81, 17.19], [4.42, 10.1, 17.34], [0.92, 15.09, 17.52], [-2.95, 5.18, 17.58], [0.28, 10.53, 17.61], [-5.79, 8.29, 17.7], [0.04, 8.86, 17.91], [4.28, 12.78, 18.39], [-1.56, 4.7, 18.6], [4.52, 11.11, 18.69], [-7.19, 7.8, 18.72], [-3.31, 6.54, 18.78], [0.18, 11.54, 18.96], [6.15, 10.83, 19.11], [-6.15, 6.5, 19.51], [-0.18, 7.21, 19.66], [3.31, 10.87, 19.84], [-1.29, 3.48, 19.9], [-4.52, 6.78, 19.93], [1.56, 9.02, 20.02], [-4.28, 8.45, 20.23], [-0.14, 4.61, 20.8], [-2.74, 3.97, 20.83], [-0.46, 6.29, 21.02], [2.96, 9.51, 21.03], [-0.95, 2.23, 21.2], [-4.5, 5.83, 21.34], [-2.06, 6.64, 21.26], [1.96, 10.77, 21.85], [4.45, 9.83, 22.18], [0.82, 14.98, 22.05], [-3.03, 5.12, 22.21], [0.32, 10.5, 22.18], [-5.96, 8.3, 22.39], [-0.02, 8.9, 22.5], [4.19, 12.41, 23.01], [-1.37, 4.25, 24.48], [4.73, 10.91, 23.45], [-7.44, 7.68, 23.03], [-3.98, 6.37, 24.13], [0.38, 11.58, 23.5], [6.44, 10.52, 23.82], [1.74, 15.46, 24.32], [-1.34, 7.1, 24.39], [3.85, 10.63, 24.91], [-0.84, 2.57, 25.11], [-4.96, 7.49, 24.81], [1.18, 8.44, 24.82], [-3.32, 8.51, 26.35], [0.33, 3.54, 26.12], [-2.14, 2.31, 26.37], [-1.4, 5.77, 25.28], [-5.13, 6.5, 26.62], [-2.67, 5.41, 26.48], [-7.42, 7.71, 26.51], [3.53, 12.27, 25.88], [-2.43, 10.59, 37.81], [-4.38, 11.92, 36.81], [-0.8, 10.93, 34.8], [-2.75, 12.26, 33.79], [-1.11, 12.58, 31.84], [-3.08, 13.94, 30.82], [-2.89, 12.14, 29.04], [3.81, 4.86, 27.84], [0.18, 14.59, 37.81], [6.7, 7.26, 36.81], [1.81, 14.92, 34.8], [-0.15, 16.25, 33.79], [-7.0, 7.95, 31.83], [-0.49, 0.64, 30.85], [-0.15, 16.29, 28.99], [6.44, 8.93, 27.9], [-3.08, 13.92, 37.81], [3.44, 6.6, 36.81], [-1.45, 14.26, 34.8], [5.07, 6.93, 33.79], [6.7, 7.28, 31.84], [4.76, 8.6, 30.81], [5.02, 6.94, 28.86], [3.19, 8.26, 27.67], [-5.69, 9.93, 37.81], [0.83, 2.6, 36.81], [-4.06, 10.26, 34.8], [2.46, 2.94, 33.79], [-4.39, 11.92, 31.83], [2.16, 4.58, 30.73], [2.48, 2.79, 28.58], [0.43, 4.36, 27.82], [-0.47, 0.6, 37.81], [6.05, 10.59, 36.81], [-7.32, 9.6, 34.8], [-0.8, 2.27, 33.79], [0.84, 2.64, 31.83], [-1.14, 3.93, 30.86], [-0.8, 2.32, 28.89], [-2.79, 3.67, 27.73], [4.74, 8.59, 37.81], [2.79, 9.93, 36.81], [6.38, 8.93, 34.8], [4.42, 10.26, 33.79], [6.03, 10.6, 31.84], [4.1, 11.92, 30.82], [4.45, 10.22, 28.82], [2.48, 11.57, 28.04], [1.48, 7.93, 37.81], [-0.47, 9.26, 36.81], [3.11, 8.26, 34.8], [1.16, 9.6, 33.79], [2.79, 9.91, 31.81], [0.85, 11.25, 30.8], [1.16, 9.52, 28.77], [-0.86, 10.95, 27.78], [2.13, 4.6, 37.81], [0.18, 5.93, 36.81], [3.77, 4.93, 34.8], [1.81, 6.27, 33.79], [3.43, 6.59, 31.81], [1.48, 7.91, 30.78], [1.9, 6.3, 28.81], [-0.18, 7.48, 27.96], [-1.13, 3.93, 37.81], [-3.08, 5.27, 36.81], [0.51, 4.27, 34.8], [-1.45, 5.6, 33.79], [0.21, 5.92, 31.81], [-1.77, 7.29, 30.85], [-1.53, 5.59, 29.0], [-3.42, 6.96, 27.78], [4.09, 11.92, 37.81], [2.14, 13.26, 36.81], [-2.75, 3.6, 34.8], [-4.71, 4.93, 33.79], [-3.1, 5.3, 31.83], [-5.06, 6.65, 30.76], [-4.71, 4.91, 28.95], [1.86, 14.99, 27.94], [0.83, 11.26, 37.81], [-1.12, 12.59, 36.81], [2.46, 11.59, 34.8], [0.51, 12.92, 33.79], [2.14, 13.26, 31.82], [0.17, 14.57, 30.85], [0.49, 12.94, 28.84], [-1.49, 14.23, 27.92], [-1.78, 7.26, 37.81], [-3.73, 8.59, 36.81], [-0.15, 7.6, 34.8], [-2.1, 8.93, 33.79], [-0.43, 9.25, 31.84], [-2.4, 10.56, 30.93], [-2.11, 8.94, 28.87], [-3.85, 10.18, 26.98], [-5.04, 6.6, 37.81], [-6.99, 7.93, 36.81], [-3.41, 6.93, 34.8], [-5.36, 8.26, 33.79], [-3.75, 8.61, 31.83], [-5.72, 9.95, 30.83], [-5.36, 8.48, 28.78], [-7.58, 9.51, 27.62]], "relaxed_positions_A": [[-5.64, 9.4, 7.19], [-1.04, 10.66, 6.99], [1.71, 2.0, 7.79], [-4.17, 10.05, 8.03], [0.01, 1.77, 8.18], [2.44, 8.08, 8.33], [0.0, 0.09, 8.69], [-3.54, 12.61, 9.18], [-2.1, 12.77, 9.15], [-3.87, 10.9, 9.47], [1.27, 7.92, 9.65], [5.04, 6.6, 9.28], [0.03, 2.79, 9.56], [-2.38, 10.42, 10.08], [2.28, 6.56, 10.27], [-0.16, 15.67, 10.25], [-5.19, 10.88, 10.52], [-1.37, 11.92, 10.64], [4.03, 6.77, 10.51], [-6.99, 9.12, 10.84], [4.09, 8.48, 10.91], [-0.09, 13.12, 11.27], [-2.67, 12.5, 11.73], [-0.27, 14.75, 11.69], [-5.5, 9.52, 11.81], [-0.86, 10.7, 11.85], [4.1, 5.81, 11.93], [-1.88, 15.09, 12.11], [1.95, 2.17, 12.61], [-4.04, 10.1, 12.71], [0.92, 6.42, 12.83], [-2.96, 13.82, 12.92], [0.32, 1.86, 13.02], [2.67, 8.29, 13.07], [0.04, 0.21, 13.27], [-4.2, 12.78, 13.76], [-1.56, 13.35, 13.97], [-3.96, 11.11, 14.06], [1.29, 7.8, 14.09], [5.16, 6.54, 14.14], [0.18, 2.88, 14.33], [-2.33, 10.83, 14.48], [2.33, 6.5, 14.87], [-0.18, 15.86, 15.02], [-5.16, 10.87, 15.21], [-1.29, 12.13, 15.26], [3.96, 6.78, 15.29], [-6.92, 9.02, 15.38], [4.2, 8.45, 15.59], [-0.04, 13.19, 16.08], [-2.68, 12.61, 16.28], [-0.28, 14.85, 16.37], [-5.53, 9.51, 16.4], [-0.92, 10.77, 16.46], [4.06, 5.78, 16.64], [-1.91, 15.13, 16.79], [1.91, 2.15, 17.19], [-4.06, 10.1, 17.34], [0.92, 6.44, 17.52], [-2.95, 13.84, 17.58], [0.28, 1.87, 17.61], [2.68, 8.29, 17.7], [0.04, 0.21, 17.91], [-4.2, 12.78, 18.39], [-1.56, 13.35, 18.6], [-3.96, 11.11, 18.69], [1.29, 7.8, 18.72], [5.16, 6.54, 18.78], [0.18, 2.88, 18.96], [-2.33, 10.83, 19.11], [2.33, 6.5, 19.51], [-0.18, 15.86, 19.66], [-5.16, 10.87, 19.84], [-1.29, 12.13, 19.9], [3.96, 6.78, 19.93], [-6.92, 9.02, 20.02], [4.2, 8.45, 20.23], [-0.07, 13.22, 20.69], [-2.7, 12.68, 20.88], [-0.41, 14.85, 20.97], [-5.5, 9.53, 21.04], [-0.93, 10.8, 21.1], [4.04, 5.85, 21.35], [-1.98, 15.22, 21.51], [1.96, 2.23, 21.81], [-4.04, 10.11, 21.97], [0.59, 6.35, 22.37], [-3.02, 13.81, 22.27], [0.36, 1.99, 22.27], [2.66, 8.13, 22.23], [0.17, 0.42, 22.93], [-4.18, 12.69, 23.07], [-1.54, 13.4, 23.17], [-3.93, 11.0, 23.43], [1.36, 7.7, 23.28], [5.04, 6.38, 23.83], [0.2, 3.1, 23.56], [-2.23, 10.84, 23.7], [2.3, 6.21, 23.94], [-0.24, 15.87, 24.29], [-4.91, 10.55, 24.64], [-1.13, 12.17, 24.38], [3.69, 6.33, 24.86], [-0.57, 0.47, 26.43], [3.64, 7.69, 25.96], [0.18, 14.46, 26.69], [0.64, 11.11, 26.84], [-0.27, 16.08, 25.96], [3.6, 5.08, 26.01], [6.56, 7.09, 26.56], [0.19, 5.49, 26.63], [-2.69, 11.98, 26.58], [2.83, 9.4, 7.19], [-1.04, 2.0, 6.99], [1.71, 10.65, 7.79], [4.3, 10.05, 8.03], [0.01, 10.42, 8.18], [-6.03, 8.08, 8.33], [0.0, 8.75, 8.69], [-3.54, 3.96, 9.18], [-2.1, 4.11, 9.15], [4.61, 10.9, 9.47], [-7.21, 7.92, 9.65], [-3.44, 6.6, 9.28], [0.03, 11.44, 9.56], [6.1, 10.42, 10.08], [-6.19, 6.56, 10.27], [-0.16, 7.01, 10.25], [3.29, 10.88, 10.52], [-1.37, 3.27, 10.64], [-4.45, 6.77, 10.51], [1.48, 9.12, 10.84], [-4.38, 8.48, 10.91], [-0.09, 4.47, 11.27], [-2.67, 3.84, 11.73], [-0.27, 6.1, 11.69], [2.97, 9.52, 11.81], [-0.86, 2.04, 11.85], [-4.37, 5.81, 11.93], [-1.88, 6.44, 12.11], [1.95, 10.82, 12.61], [4.44, 10.1, 12.71], [0.92, 15.07, 12.83], [-2.96, 5.17, 12.92], [0.32, 10.52, 13.02], [-5.8, 8.29, 13.07], [0.04, 8.86, 13.27], [4.28, 12.78, 13.76], [-1.56, 4.7, 13.97], [4.52, 11.11, 14.06], [-7.19, 7.8, 14.09], [-3.31, 6.54, 14.14], [0.18, 11.54, 14.33], [6.15, 10.83, 14.48], [-6.15, 6.5, 14.87], [-0.18, 7.21, 15.02], [3.31, 10.87, 15.21], [-1.29, 3.48, 15.26], [-4.52, 6.78, 15.29], [1.56, 9.02, 15.38], [-4.28, 8.45, 15.59], [-0.04, 4.53, 16.08], [-2.68, 3.96, 16.28], [-0.28, 6.2, 16.37], [2.95, 9.51, 16.4], [-0.92, 2.11, 16.46], [-4.42, 5.78, 16.64], [-1.91, 6.48, 16.79], [1.91, 10.81, 17.19], [4.42, 10.1, 17.34], [0.92, 15.09, 17.52], [-2.95, 5.18, 17.58], [0.28, 10.53, 17.61], [-5.79, 8.29, 17.7], [0.04, 8.86, 17.91], [4.28, 12.78, 18.39], [-1.56, 4.7, 18.6], [4.52, 11.11, 18.69], [-7.19, 7.8, 18.72], [-3.31, 6.54, 18.78], [0.18, 11.54, 18.96], [6.15, 10.83, 19.11], [-6.15, 6.5, 19.51], [-0.18, 7.21, 19.66], [3.31, 10.87, 19.84], [-1.29, 3.48, 19.9], [-4.52, 6.78, 19.93], [1.56, 9.02, 20.02], [-4.28, 8.45, 20.23], [-0.15, 4.58, 20.77], [-2.73, 3.91, 20.86], [-0.45, 6.27, 21.02], [2.96, 9.48, 21.04], [-0.86, 2.11, 21.14], [-4.55, 5.83, 21.31], [-2.03, 6.59, 21.38], [1.93, 10.7, 21.84], [4.4, 9.93, 22.12], [0.85, 15.08, 22.09], [-3.17, 5.07, 22.18], [0.28, 10.39, 22.18], [-5.83, 8.36, 22.37], [0.0, 8.75, 22.38], [3.82, 12.54, 22.81], [-1.27, 5.15, 24.23], [4.4, 11.08, 23.36], [-7.2, 7.64, 23.23], [-3.35, 6.98, 24.47], [0.28, 11.38, 23.56], [6.12, 11.26, 23.6], [2.27, 15.44, 24.28], [-1.1, 7.56, 25.95], [3.68, 10.6, 24.82], [-1.16, 3.33, 24.74], [-4.77, 7.87, 25.34], [1.15, 8.45, 24.7], [-3.56, 8.53, 26.75], [0.91, 2.61, 26.71], [-2.58, 1.85, 26.67], [-2.0, 6.29, 25.29], [-5.02, 6.52, 26.68], [-2.68, 5.43, 26.58], [-7.06, 7.92, 26.58], [3.61, 12.16, 26.02], [-2.45, 10.46, 38.06], [-4.41, 11.79, 37.07], [-0.82, 10.79, 35.06], [-2.78, 12.13, 34.04], [-1.13, 12.46, 32.07], [-3.09, 13.85, 31.09], [-2.76, 12.15, 29.29], [3.93, 4.71, 27.95], [0.15, 14.45, 38.06], [6.68, 7.13, 37.07], [1.79, 14.79, 35.06], [-0.17, 16.12, 34.04], [-7.0, 7.81, 32.06], [-0.5, 0.5, 31.07], [-0.21, 16.21, 29.1], [6.28, 8.97, 27.77], [-3.11, 13.79, 38.06], [3.42, 6.46, 37.07], [-1.47, 14.12, 35.06], [5.05, 6.8, 34.04], [6.67, 7.18, 32.07], [4.7, 8.47, 31.01], [5.05, 6.82, 29.05], [3.24, 8.11, 27.79], [-5.71, 9.79, 38.06], [0.81, 2.47, 37.07], [-4.08, 10.13, 35.06], [2.44, 2.8, 34.04], [-4.39, 11.81, 32.07], [2.15, 4.48, 30.99], [2.55, 2.81, 29.02], [0.49, 4.1, 27.9], [-0.5, 0.47, 38.06], [6.02, 10.46, 37.07], [-7.34, 9.46, 35.06], [-0.82, 2.14, 34.04], [0.83, 2.49, 32.05], [-1.16, 3.79, 31.08], [-0.87, 2.14, 29.11], [-2.84, 3.4, 27.93], [4.72, 8.46, 38.06], [2.76, 9.79, 37.07], [6.35, 8.8, 35.06], [4.39, 10.13, 34.04], [5.99, 10.47, 32.05], [4.02, 11.8, 30.99], [4.29, 10.11, 29.04], [2.23, 11.4, 27.97], [1.46, 7.79, 38.06], [-0.5, 9.13, 37.07], [3.09, 8.13, 35.06], [1.13, 9.46, 34.04], [2.74, 9.78, 32.03], [0.78, 11.08, 30.97], [1.1, 9.19, 28.89], [-0.8, 10.91, 28.12], [2.11, 4.47, 38.06], [0.16, 5.8, 37.07], [3.74, 4.8, 35.06], [1.79, 6.13, 34.04], [3.41, 6.48, 32.06], [1.48, 7.76, 30.97], [1.88, 6.12, 28.94], [-0.25, 7.15, 27.77], [-1.15, 3.8, 38.06], [-3.1, 5.13, 37.07], [0.48, 4.14, 35.06], [-1.47, 5.47, 34.04], [0.18, 5.78, 32.05], [-1.81, 7.1, 31.06], [-1.51, 5.41, 29.13], [-3.43, 6.85, 28.09], [4.07, 11.79, 38.06], [2.11, 13.12, 37.07], [-2.78, 3.47, 35.06], [-4.73, 4.8, 34.04], [-3.14, 5.12, 32.05], [-5.08, 6.46, 30.98], [-4.78, 4.76, 29.0], [1.83, 14.91, 27.89], [0.81, 11.12, 38.06], [-1.15, 12.46, 37.07], [2.44, 11.46, 35.06], [0.48, 12.79, 34.04], [2.1, 13.11, 32.04], [0.14, 14.5, 31.04], [0.49, 12.89, 29.12], [-1.52, 14.1, 28.04], [-1.8, 7.13, 38.06], [-3.76, 8.46, 37.07], [-0.17, 7.46, 35.06], [-2.13, 8.8, 34.04], [-0.46, 9.08, 32.06], [-2.41, 10.42, 31.08], [-1.99, 8.77, 29.09], [-3.92, 10.07, 28.06], [-5.06, 6.46, 38.06], [-7.02, 7.8, 37.07], [-3.43, 6.8, 35.06], [-5.39, 8.13, 34.04], [-3.76, 8.44, 32.06], [-5.68, 9.82, 31.05], [-5.46, 8.23, 29.09], [-7.4, 9.62, 27.79]], "largest_force_eV_per_A": 0.237}, "notes_on_the_results": {"warnings": ["As₂O₅'s bare levels, and so the dipole, are those of its partly filled plane, and may be far from a real surface's. So may the line-up, where the crystals hardly bond.", "The Fermi level has reached r²SCAN's own conduction band, whose carriers hold it back, so the barriers are less sure. The edges are read just behind the relaxed atoms.", "TaAs has few states at its Fermi level, which its faces, strain or doping can therefore move, and it's calculated without spin–orbit coupling.", "The joined cell has rearranged, moving an atom of O in As₂O₅ by 3.9 Å, and another search could end elsewhere.", "The crystals have begun to react or mix, and the values include that. These atoms have lost at least half of their shortest bonds to their own crystal, and are bonded to the other: 10 O of As₂O₅ (from As to Ta) and 2 As of As₂O₅ (from O to Ta).", "Alone, the slab of TaAs has rearranged, moving an atom of Ta by 2.1 Å. Its bare levels are that slab's, and the work is measured against it.", "The new slab is one more start, and not a search of the face's reconstructions, and the second joined cell is one more placing. A lower joined cell would have a higher work, and could have another line-up and dipole. The comparison with measurements had each search's own bare slabs and joined cell, so it doesn't test a work that is found this way.", "The pairs of endings were ranked before this one was started again, and another could come first if it were too. The standard errors don't allow for that."]}, "run_times": ["structure search with the learned potential PET-MAD and D3 (328 atoms): 2,778 s on 16 vCPUs (AMD EPYC).", "r²SCAN+rVV10 potentials and edges of a bulk crystal in our DFT code (28 atoms): 23 s on 16 vCPUs (Intel Xeon).", "HSE06 band edges of a bulk crystal in our DFT code (28 atoms): 14 s on 60 vCPUs (AMD EPYC).", "r²SCAN+rVV10 relaxation of a slab in our DFT code, 12 runs (104 to 328 atoms): 131 to 4,189 s each on 16 vCPUs (AMD EPYC, Intel Xeon).", "r²SCAN+rVV10 single point of a slab in our DFT code, 7 runs (104 to 328 atoms): 25 to 498 s each on 16 vCPUs (AMD EPYC, Intel Xeon).", "r²SCAN+rVV10 single point of a slab in our DFT code, 3 runs (224 to 328 atoms): 175 to 427 s each on 16 vCPUs (AMD EPYC).", "r²SCAN+rVV10 single point of a slab in our DFT code, 2 runs (104 atoms): 67 to 186 s each on 8 vCPUs (Intel Xeon).", "potentials and band edges of a bulk crystal in our DFT code, in r²SCAN+rVV10 (28 atoms): 6 s on 16 vCPUs (AMD EPYC).", "r²SCAN+rVV10 relaxation of a slab in our DFT code (104 atoms): 313 s on 16 vCPUs (AMD EPYC).", "search of a film's placings with the learned potential PET-MAD and D3 (328 atoms): 193 s on 16 vCPUs (Intel Xeon).", "r²SCAN+rVV10 relaxation of a slab in our DFT code (328 atoms): 1,293 s on 32 vCPUs (AMD EPYC).", "HSE06 band edges of As₂O₅, at listed points and over the zone, in our DFT code (28 atoms): 21 s on 16 vCPUs (AMD EPYC)."]}